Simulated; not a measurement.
{"series": "Ordered monolayers: R = dodecyl; bare Rh(111); 4.02 molecules per nm²", "what_changes": "the head", "about": "These values are gathered from the members' own records, and the series may have further members that aren't given here. A pair of members is compared in the methods that have both. The methods disagree on it if two put it in opposite orders, each by more than any stated margin, and it's otherwise too close to tell if one is within that margin. Signs are counted likewise. A percentage is null where the mean size is within the margin. Agreement between methods doesn't show that they're right.", "quantities": [{"quantity": "the energy of the equation, per molecule, in eV", "methods_and_checks": ["Plane-wave PAW DFT in VASP 6.6.1, at 0 K with no vibrations. rev-vdW-DF2 relaxed the structures, and r²SCAN+rVV10, optB88-vdW and BEEF-vdW are single points on those. These calculations missed our marks against measured monolayers, as their changes of work function are off by 69 to 87%, mostly too negative, and their energies are unchecked. A second, harder search of 55 random layers found a packing over 0.1 eV lower for 3 of them, by up to 0.3 eV (16%). It moved their changes of work function, which depend strongly on the packing, by about 0.14 eV (12%) on average, and by up to 1.6 eV."], "members": [{"member": "R–C≡CH → RCC* + ½ H₂", "rev-vdW-DF2": -3.01, "r²SCAN+rVV10": -3.29, "optB88-vdW": -3.23, "BEEF-vdW": -2.23}, {"member": "R–NH₂ → RNH₂*", "rev-vdW-DF2": -2.07, "r²SCAN+rVV10": -2.26, "optB88-vdW": -2.48, "BEEF-vdW": -1.4}, {"member": "R–OH → RO* + ½ H₂", "rev-vdW-DF2": -1.31, "r²SCAN+rVV10": -1.48, "optB88-vdW": -1.75, "BEEF-vdW": -0.81}, {"member": "R–PO(OH)₂ → RPO₃* + H₂", "rev-vdW-DF2": -1.76, "r²SCAN+rVV10": -2.02, "optB88-vdW": -2.27, "BEEF-vdW": -1.11}, {"member": "R–PO(OH)₂ → RPO₃H* + ½ H₂", "rev-vdW-DF2": -2.4, "r²SCAN+rVV10": -2.7, "optB88-vdW": -2.92, "BEEF-vdW": -1.7}, {"member": "R–SH → RS* + ½ H₂", "rev-vdW-DF2": -2.96, "r²SCAN+rVV10": -3.18, "optB88-vdW": -3.31, "BEEF-vdW": -2.28}], "agreement": {"margin": 0.1, "all methods": {"on_each_member's_sign": {"agree": 6, "disagree": 0}, "on_each_pair's_order": {"agree": 14, "disagree": 0, "too_close_to_tell": 1}}, "r²SCAN+rVV10 against rev-vdW-DF2": {"on_each_member's_sign": {"agree": 6, "disagree": 0}, "on_each_pair's_order": {"agree": 14, "disagree": 0, "too_close_to_tell": 1}, "mean_difference": -0.237, "mean_absolute_difference_as_percent_of_the_mean_size": 10.5, "mean_absolute_difference_in_changes_between_members_as_percent_of_their_mean_size": 7.7}, "optB88-vdW against rev-vdW-DF2": {"on_each_member's_sign": {"agree": 6, "disagree": 0}, "on_each_pair's_order": {"agree": 14, "disagree": 0, "too_close_to_tell": 1}, "mean_difference": -0.408, "mean_absolute_difference_as_percent_of_the_mean_size": 18.1, "mean_absolute_difference_in_changes_between_members_as_percent_of_their_mean_size": 16.2}, "BEEF-vdW against rev-vdW-DF2": {"on_each_member's_sign": {"agree": 6, "disagree": 0}, "on_each_pair's_order": {"agree": 14, "disagree": 0, "too_close_to_tell": 1}, "mean_difference": 0.663, "mean_absolute_difference_as_percent_of_the_mean_size": 29.5, "mean_absolute_difference_in_changes_between_members_as_percent_of_their_mean_size": 12.6}}}, {"quantity": "the change of work function, in eV", "methods_and_checks": ["Plane-wave PAW DFT in VASP 6.6.1, at 0 K with no vibrations. rev-vdW-DF2 relaxed the structures, and r²SCAN+rVV10, optB88-vdW and BEEF-vdW are single points on those. These calculations missed our marks against measured monolayers, as their changes of work function are off by 69 to 87%, mostly too negative, and their energies are unchecked. A second, harder search of 55 random layers found a packing over 0.1 eV lower for 3 of them, by up to 0.3 eV (16%). It moved their changes of work function, which depend strongly on the packing, by about 0.14 eV (12%) on average, and by up to 1.6 eV."], "members": [{"member": "R–C≡CH → RCC* + ½ H₂", "rev-vdW-DF2": -1.49, "r²SCAN+rVV10": -1.45, "optB88-vdW": -1.46, "BEEF-vdW": -1.34}, {"member": "R–NH₂ → RNH₂*", "rev-vdW-DF2": -2.87, "r²SCAN+rVV10": -2.89, "optB88-vdW": -2.87, "BEEF-vdW": -2.79}, {"member": "R–OH → RO* + ½ H₂", "rev-vdW-DF2": -2.05, "r²SCAN+rVV10": -1.97, "optB88-vdW": -2.02, "BEEF-vdW": -1.88}, {"member": "R–PO(OH)₂ → RPO₃* + H₂", "rev-vdW-DF2": -1.13, "r²SCAN+rVV10": -0.93, "optB88-vdW": -1.06, "BEEF-vdW": -0.85}, {"member": "R–PO(OH)₂ → RPO₃H* + ½ H₂", "rev-vdW-DF2": -1.88, "r²SCAN+rVV10": -1.8, "optB88-vdW": -1.84, "BEEF-vdW": -1.68}, {"member": "R–SH → RS* + ½ H₂", "rev-vdW-DF2": -1.62, "r²SCAN+rVV10": -1.56, "optB88-vdW": -1.58, "BEEF-vdW": -1.44}], "agreement": {"margin": 0.3, "all methods": {"on_each_member's_sign": {"agree": 6, "disagree": 0}, "on_each_pair's_order": {"agree": 12, "disagree": 0, "too_close_to_tell": 3}}, "r²SCAN+rVV10 against rev-vdW-DF2": {"on_each_member's_sign": {"agree": 6, "disagree": 0}, "on_each_pair's_order": {"agree": 12, "disagree": 0, "too_close_to_tell": 3}, "mean_difference": 0.0733, "mean_absolute_difference_as_percent_of_the_mean_size": 4.3, "mean_absolute_difference_in_changes_between_members_as_percent_of_their_mean_size": 11.7}, "optB88-vdW against rev-vdW-DF2": {"on_each_member's_sign": {"agree": 6, "disagree": 0}, "on_each_pair's_order": {"agree": 12, "disagree": 0, "too_close_to_tell": 3}, "mean_difference": 0.035, "mean_absolute_difference_as_percent_of_the_mean_size": 1.9, "mean_absolute_difference_in_changes_between_members_as_percent_of_their_mean_size": 3.7}, "BEEF-vdW against rev-vdW-DF2": {"on_each_member's_sign": {"agree": 6, "disagree": 0}, "on_each_pair's_order": {"agree": 12, "disagree": 0, "too_close_to_tell": 3}, "mean_difference": 0.177, "mean_absolute_difference_as_percent_of_the_mean_size": 9.6, "mean_absolute_difference_in_changes_between_members_as_percent_of_their_mean_size": 10.9}}}]}